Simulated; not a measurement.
{"material": "I-42d AgInSe₂(101) on P4₂/mnm MgF₂(110)", "family": "junctions of semiconductors and insulators", "design": {"substrate": "MgF2", "film": "AgInSe2", "fit": 1}, "method": "One abrupt interface between two stoichiometric slabs in vacuum, at 0 K, with the film strained to the substrate. Indices are on the axes of each space group's standard setting. Each crystal was relaxed beforehand in r²SCAN+rVV10 in VASP. The learned potential PET-MAD ranked its faces and endings, and with D3 chose the arrangement, and but for magnetic metals and some other magnets set the film's thinning and inner displacements and each slab's far face, which DFT holds as they are. r²SCAN+rVV10 in our DFT code (PAW, 480 eV, dipole correction) relaxed up to 6 Å on each side of the interface, and the same atoms of each slab alone, for up to three pairs of endings. The values are those of the pair with the highest work of separation less the cost of its two cuts, which is the potential's less what the bare slabs gain in DFT. Band edges are those of the unstrained bulk crystals in HSE06, plus any spin–orbit shift from r²SCAN in VASP, lined up by the atoms' potentials in each slab's middle, and followed to the interface along any field there.", "check_against_measurements": {"summary": "The valence offsets were compared with published measurements on 103 pairs, whatever face was measured, and the conduction offsets on 40, many of them derived from measured gaps. They were 0.91 and 0.93 eV off (root mean square). Half of the valence offsets were within 0.38 eV, but 19 missed by over 1 eV, and the worst by 3.9 eV. Sorted afterwards, those with a face that is said to be made neutral by a partly filled plane, or with a warning of a field, did no better than predicting no change, and those with a gap of over 6 eV were about 1.2 eV off. The work and the dipole are unchecked. About a fifth of the library was added after this comparison: most of its magnets, ordered alloys and semimetals, every crystal of over 24 atoms, and those with Pr, Nd or a noble gas.", "properties": {"valence offset": {"bar": "missed, with a mean error in a change of 0.92 eV, against a bar of 0.35 and 1.76 for predicting no change", "least_change_taken_as_resolved": "0.95 eV"}, "conduction offset": {"bar": "missed, with a mean error in a change of 0.70 eV, against a bar of 0.35 and 1.42 for predicting no change", "least_change_taken_as_resolved": "0.95 eV"}}}, "known_limit": "Our DFT code often warns that a k-mesh, which is shifted off Γ, lacks the crystal's symmetry. For 107 bulk crystals with that warning, the HSE06 gaps were within 0.1 eV of VASP's. Its effect on the slabs is untested.", "warnings": ["Nothing tests how far the two crystals would react in time, or whether this interface could be grown. Other faces, endings or oxygen contents can give very different values."], "substrate": {"formula": "MgF2", "space_group": "P4_2/mnm", "lattice_lengths_A": [4.586, 4.586, 3.027], "face": "(110)", "cells_in_the_ending": 1, "outer_planes_before_relaxing": "F, Mg₂F₂ at 1.3 Å, F at 2.6 Å", "on_the_relaxed_bare_face": "each element's outermost atom lies at a depth of 0.0 Å for F and 1.1 Å for Mg", "hse06_gap_eV": 9.63, "r2scan_rvv10_gap_without_spin_orbit_coupling_eV": 8.14, "spin_orbit_coupling_included": false, "bare_ionisation_energy_eV": 11.38, "bare_electron_affinity_eV": 1.74}, "film": {"formula": "AgInSe2", "space_group": "I-42d", "lattice_lengths_A": [6.128, 6.128, 11.779], "face": "(101)", "cells_in_the_ending": 1, "outer_planes_before_relaxing": "Se, In at 0.7 Å, Se at 1.3 Å, In at 2.0 Å", "on_the_relaxed_bare_face": "each element's outermost atom lies at a depth of 0.0 Å for Se, 1.3 Å for In and 3.2 Å for Ag", "note": "The lattice lengths are the unstrained crystal's, and the bare levels the strained film's.", "hse06_gap_eV": 0.88, "r2scan_rvv10_gap_without_spin_orbit_coupling_eV": 0.36, "spin_orbit_coupling_included": true, "bare_ionisation_energy_eV": 5.93, "bare_electron_affinity_eV": 5.05}, "fit": "1 cell of AgInSe₂(101) on 2 of MgF₂(110), with [010] along [001], in 39.3 Å² and 112 atoms; the film is strained by −1.2% and −2.3% in the plane and +2.1% along its normal", "values": {"valence_offset_eV": 5.6, "conduction_offset_eV": -3.15, "work_of_separation_J_per_m2": 0.59, "shortest_distance_across_A": 2.29, "interface_dipole_eV": 0.16, "alignment": "straddling (type I), with the lower conduction edge in AgInSe₂ and the higher valence edge in AgInSe₂"}, "standard_errors": {}, "definitions": {"valence_offset_eV": "The film's valence edge less the substrate's.", "conduction_offset_eV": "The film's conduction edge less the substrate's.", "work_of_separation_J_per_m2": "The energy to part the interface into two relaxed slabs, with the film still strained.", "shortest_distance_across_A": "The shortest distance between an atom of the substrate and one of the film.", "interface_dipole_eV": "How far joining raises the film's levels against the substrate's, from where a common vacuum level puts them."}, "search": ["the learned potential PET-MAD, with D3's dispersion, relaxed 32 placings of 2 pairs of endings, and has a work of separation of 0.58 J/m² for this one", "MgF₂ ends, before relaxing and in one cell of its face, in F, Mg₂F₂ at 1.3 Å, F at 2.6 Å", "AgInSe₂ ends, before relaxing and in one cell of its face, in Se, In at 0.7 Å, Se at 1.3 Å, In at 2.0 Å"], "other_endings": ["in the same DFT with AgInSe₂ ending in Ag, Se at 0.7 Å, Ag at 1.4 Å, Se at 2.1 Å, which ranks 0.12 J/m² behind: valence offset +5.21 eV, conduction offset −3.54 eV, dipole −0.34 eV and work of separation 0.47 J/m², with a bare ionisation energy of 5.82 eV for AgInSe₂ and Ag–F nearest across (its joined cell's furthest atom, of Ag, moved 1.03 Å)"], "bonding": "shortest distance across 2.29 Å (In–F, the film's atom first); contacts within 1.17 times their covalent radii and 0.7 Å of both atoms' shortest: In–F 2.5 per nm² at 2.29 Å, Se–Mg 2.5 per nm² at 2.77 Å", "structure": {"cell_A": [[-6.053, 0.0, 0.0], [-3.027, -6.486, 0.0], [0.0, 0.0, 60.48]], "symbols": "F Mg Mg F F F F Mg Mg F F F F Mg Mg F F F F Mg Mg F F F F Mg Mg F F F F Mg Mg F F F F Mg Mg F F F F Mg Mg F F F F Mg Mg F F F F Mg Mg F F F F Mg Mg F F F F Mg Mg F F F Ag Se Ag Se In Se In Se Ag Se Ag Se In Se In Se Ag Se Ag Se In Se In Se Ag Se Ag Se In Se In Se Ag Se Ag Se In Se In Se", "substrate_atoms": 72, "positions_from_the_learned_potential_A": [[-6.06, -6.48, 6.91], [-6.05, -3.24, 8.32], [-4.54, -6.49, 8.06], [-4.54, -4.47, 8.11], [-4.54, -2.02, 8.1], [-3.03, -0.0, 9.47], [-6.05, -3.24, 10.22], [-6.05, -6.49, 11.44], [-4.54, -3.24, 11.52], [-4.54, -1.29, 11.48], [-4.54, -5.2, 11.47], [-6.05, -3.24, 12.77], [-3.03, 0.0, 13.46], [-6.05, -3.24, 14.74], [-1.51, 0.0, 14.74], [-4.54, -4.52, 14.74], [-4.54, -1.96, 14.74], [-3.03, 0.0, 16.02], [-6.05, -3.24, 16.7], [-3.03, 0.0, 17.98], [-4.54, -3.24, 17.98], [-4.54, -1.28, 17.98], [-4.54, -5.21, 17.98], [-6.05, -3.24, 19.26], [-3.03, 0.0, 19.94], [-6.04, -3.24, 21.22], [-1.53, -0.01, 21.2], [-4.54, -4.54, 21.25], [-4.53, -1.96, 21.21], [-3.01, -0.01, 22.55], [-6.0, -3.21, 23.18], [-6.07, -6.41, 24.56], [-4.52, -3.26, 24.6], [-4.54, -1.27, 24.61], [-4.46, -5.24, 24.58], [-6.1, -3.34, 25.67], [-3.03, -6.48, 6.91], [-3.02, -3.24, 8.32], [-7.57, -6.49, 8.06], [-7.56, -4.47, 8.11], [-1.51, -2.02, 8.1], [-0.0, -0.0, 9.47], [-3.03, -3.24, 10.22], [-9.08, -6.49, 11.44], [-1.51, -3.24, 11.52], [-1.51, -1.29, 11.48], [-7.57, -5.2, 11.47], [-3.03, -3.24, 12.77], [0.0, 0.0, 13.46], [-3.03, -3.24, 14.74], [-4.54, 0.0, 14.74], [-7.57, -4.52, 14.74], [-1.51, -1.96, 14.74], [0.0, 0.0, 16.02], [-3.03, -3.24, 16.7], [0.0, 0.0, 17.98], [-1.51, -3.24, 17.98], [-1.51, -1.28, 17.98], [-7.57, -5.21, 17.98], [-3.03, -3.24, 19.26], [0.0, 0.0, 19.94], [-3.03, -3.25, 21.23], [-4.53, -0.0, 21.22], [-7.57, -4.53, 21.27], [-1.52, -1.97, 21.24], [-6.07, -0.06, 22.48], [-3.06, -3.2, 23.24], [-6.05, -0.06, 24.38], [-7.54, -3.23, 24.42], [-1.53, -1.25, 24.6], [-7.64, -5.22, 24.35], [-2.89, -3.34, 25.86], [-4.84, -0.71, 52.84], [-3.01, -2.2, 53.57], [-4.7, -3.49, 52.16], [-3.63, -5.95, 51.71], [-2.07, -1.6, 51.26], [-6.57, -3.53, 50.41], [-8.04, -5.57, 49.72], [-3.46, -1.05, 49.11], [-5.06, -3.01, 48.34], [-3.45, -4.98, 47.67], [-2.03, -0.47, 46.99], [-6.5, -2.42, 46.23], [-8.04, -4.4, 45.61], [-6.52, -6.36, 44.89], [-5.02, -1.85, 44.18], [-3.47, -3.82, 43.55], [-5.06, -5.77, 42.79], [-6.48, -1.26, 42.12], [-2.03, -3.23, 41.44], [-6.5, -5.19, 40.68], [-5.02, -0.67, 40.06], [-3.49, -2.64, 39.34], [-5.02, -4.61, 38.63], [-0.44, -0.09, 38.0], [-2.03, -2.05, 37.24], [-6.48, -4.02, 36.57], [-8.09, -5.99, 35.89], [-3.47, -1.46, 35.13], [-5.02, -3.44, 34.51], [-3.49, -5.4, 33.79], [-1.99, -0.89, 33.08], [-6.5, -2.86, 32.45], [-8.19, -4.75, 31.6], [-3.47, -0.26, 31.08], [-5.2, -2.1, 30.3], [-3.6, -4.14, 29.53], [-4.96, -6.31, 29.04], [-6.45, -1.62, 28.06], [-7.78, -3.78, 27.76], [-6.78, -6.08, 27.23]], "relaxed_positions_A": [[-6.06, -6.48, 6.91], [-6.05, -3.24, 8.32], [-4.54, -6.49, 8.06], [-4.54, -4.47, 8.11], [-4.54, -2.02, 8.1], [-3.03, -0.0, 9.47], [-6.05, -3.24, 10.22], [-6.05, -6.49, 11.44], [-4.54, -3.24, 11.52], [-4.54, -1.29, 11.48], [-4.54, -5.2, 11.47], [-6.05, -3.24, 12.77], [-3.03, 0.0, 13.46], [-6.05, -3.24, 14.74], [-1.51, 0.0, 14.74], [-4.54, -4.52, 14.74], [-4.54, -1.96, 14.74], [-3.03, 0.0, 16.02], [-6.05, -3.24, 16.7], [-3.03, 0.0, 17.98], [-4.54, -3.24, 17.98], [-4.54, -1.28, 17.98], [-4.54, -5.21, 17.98], [-6.05, -3.24, 19.26], [-3.03, 0.0, 19.94], [-6.04, -3.24, 21.23], [-1.52, -0.01, 21.22], [-4.53, -4.53, 21.23], [-4.53, -1.96, 21.2], [-3.01, -0.01, 22.55], [-6.0, -3.2, 23.18], [-6.06, -6.41, 24.56], [-4.51, -3.25, 24.62], [-4.52, -1.26, 24.58], [-4.46, -5.23, 24.57], [-6.09, -3.33, 25.68], [-3.03, -6.48, 6.91], [-3.02, -3.24, 8.32], [-7.57, -6.49, 8.06], [-7.56, -4.47, 8.11], [-1.51, -2.02, 8.1], [-0.0, -0.0, 9.47], [-3.03, -3.24, 10.22], [-9.08, -6.49, 11.44], [-1.51, -3.24, 11.52], [-1.51, -1.29, 11.48], [-7.57, -5.2, 11.47], [-3.03, -3.24, 12.77], [0.0, 0.0, 13.46], [-3.03, -3.24, 14.74], [-4.54, 0.0, 14.74], [-7.57, -4.52, 14.74], [-1.51, -1.96, 14.74], [0.0, 0.0, 16.02], [-3.03, -3.24, 16.7], [0.0, 0.0, 17.98], [-1.51, -3.24, 17.98], [-1.51, -1.28, 17.98], [-7.57, -5.21, 17.98], [-3.03, -3.24, 19.26], [0.0, 0.0, 19.94], [-3.03, -3.25, 21.25], [-4.53, -0.0, 21.23], [-7.56, -4.53, 21.26], [-1.52, -1.97, 21.22], [-6.07, -0.06, 22.49], [-3.05, -3.19, 23.23], [-6.04, -0.05, 24.41], [-7.54, -3.23, 24.44], [-1.53, -1.24, 24.58], [-7.62, -5.21, 24.33], [-2.9, -3.33, 25.85], [-4.89, -0.71, 52.85], [-3.06, -2.19, 53.58], [-4.75, -3.49, 52.17], [-3.68, -5.94, 51.72], [-2.12, -1.6, 51.27], [-6.63, -3.53, 50.42], [-8.09, -5.57, 49.73], [-3.51, -1.04, 49.12], [-5.11, -3.01, 48.35], [-3.5, -4.98, 47.68], [-2.09, -0.46, 47.0], [-6.55, -2.42, 46.25], [-8.1, -4.39, 45.62], [-6.57, -6.36, 44.9], [-5.07, -1.84, 44.19], [-3.52, -3.82, 43.56], [-5.11, -5.77, 42.8], [-6.53, -1.26, 42.13], [-2.09, -3.23, 41.45], [-6.55, -5.18, 40.7], [-5.07, -0.67, 40.07], [-3.55, -2.64, 39.35], [-5.07, -4.61, 38.64], [-0.5, -0.09, 38.01], [-2.08, -2.05, 37.25], [-6.53, -4.02, 36.58], [-8.14, -5.99, 35.9], [-3.53, -1.46, 35.15], [-5.07, -3.43, 34.52], [-3.55, -5.4, 33.8], [-2.04, -0.88, 33.09], [-6.55, -2.86, 32.46], [-8.26, -4.73, 31.62], [-3.52, -0.24, 31.09], [-5.23, -2.09, 30.33], [-3.66, -4.14, 29.53], [-5.01, -6.31, 29.05], [-6.49, -1.63, 28.08], [-7.82, -3.78, 27.79], [-6.83, -6.07, 27.21]], "largest_force_eV_per_A": 0.078}, "run_times": ["structure search with the learned potential PET-MAD and D3 (112 atoms): 225 s on 16 vCPUs (Intel Xeon).", "r²SCAN+rVV10 potentials and edges of a bulk crystal in our DFT code, 2 runs (6 to 8 atoms): 3 to 7 s each on 16 vCPUs (AMD EPYC).", "HSE06 band edges of a bulk crystal in our DFT code, 2 runs (6 to 8 atoms): 5 to 14 s each on 16 vCPUs (AMD EPYC, Intel Xeon).", "r²SCAN+rVV10 relaxation of a slab in our DFT code, 5 runs (40 to 112 atoms): 47 to 928 s each on 16 vCPUs (AMD EPYC, Intel Xeon).", "r²SCAN+rVV10 single point of a slab in our DFT code, 5 runs (40 to 112 atoms): 42 to 269 s each on 16 vCPUs (Intel Xeon)."]}